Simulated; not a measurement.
{"material": "F-43m InAs(110) on P2₁/c Ba₂TiO₄(10-1)", "family": "junctions of semiconductors and insulators", "design": {"substrate": "Ba2TiO4", "film": "InAs", "fit": 1}, "method": "One abrupt interface between two stoichiometric slabs in vacuum, at 0 K, with the film strained to the substrate. Indices are on the axes of each space group's standard setting. Each crystal was relaxed beforehand in r²SCAN+rVV10 in VASP. The learned potential PET-MAD ranked its faces and endings, and with D3 chose the arrangement, and but for magnetic metals and some other magnets set the film's thinning and inner displacements and each slab's far face, which DFT holds as they are. r²SCAN+rVV10 in our DFT code (PAW, 480 eV, dipole correction) relaxed up to 6 Å on each side of the interface, and the same atoms of each slab alone, for up to three pairs of endings. The values are those of the pair with the highest work of separation less the cost of its two cuts, which is the potential's less what the bare slabs gain in DFT. Band edges are those of the unstrained bulk crystals in HSE06, plus any spin–orbit shift from r²SCAN in VASP, lined up by the atoms' potentials in each slab's middle, and followed to the interface along any field there.", "check_against_measurements": {"summary": "The valence offsets were compared with published measurements on 103 pairs, whatever face was measured, and the conduction offsets on 40, many of them derived from measured gaps. They were 0.91 and 0.93 eV off (root mean square). Half of the valence offsets were within 0.38 eV, but 19 missed by over 1 eV, and the worst by 3.9 eV. Sorted afterwards, those with a face that is said to be made neutral by a partly filled plane, or with a warning of a field, did no better than predicting no change, and those with a gap of over 6 eV were about 1.2 eV off. The work and the dipole are unchecked. About a fifth of the library was added after this comparison: most of its magnets, ordered alloys and semimetals, every crystal of over 24 atoms, and those with Pr, Nd or a noble gas.", "properties": {"valence offset": {"bar": "missed, with a mean error in a change of 0.92 eV, against a bar of 0.35 and 1.76 for predicting no change", "least_change_taken_as_resolved": "0.95 eV"}, "conduction offset": {"bar": "missed, with a mean error in a change of 0.70 eV, against a bar of 0.35 and 1.42 for predicting no change", "least_change_taken_as_resolved": "0.95 eV"}}}, "known_limit": "Our DFT code often warns that a k-mesh, which is shifted off Γ, lacks the crystal's symmetry. For 107 bulk crystals with that warning, the HSE06 gaps were within 0.1 eV of VASP's. Its effect on the slabs is untested.", "warnings": ["Only those faces of Ba₂TiO₄ that have small cells were tried, so it may have one of lower energy.", "Nothing tests how far the two crystals would react in time, or whether this interface could be grown. Other faces, endings or oxygen contents can give very different values."], "caution": "Some of these results are doubtful; see the notes after them.", "substrate": {"formula": "Ba2TiO4", "space_group": "P2_1/c", "lattice_lengths_A": [6.095, 7.654, 11.82], "face": "(10-1)", "cells_in_the_ending": 1, "outer_planes_before_relaxing": "O₂, O₂ at 1.2 Å, Ba₄Ti₂ at 1.5 Å, O₂ at 1.8 Å (the cut goes through a plane of O₄, and leaves it partly filled, with O₂)", "on_the_relaxed_bare_face": "each element's outermost atom lies at a depth of 0.0 Å for O, 0.5 Å for Ba and 1.2 Å for Ti", "hse06_gap_eV": 5.76, "r2scan_rvv10_gap_without_spin_orbit_coupling_eV": 4.77, "spin_orbit_coupling_included": true, "bare_ionisation_energy_eV": 6.06, "bare_electron_affinity_eV": 0.3}, "film": {"formula": "InAs", "space_group": "F-43m", "lattice_lengths_A": [6.088, 6.088, 6.088], "face": "(110)", "cells_in_the_ending": 1, "outer_planes_before_relaxing": "InAs, InAs at 2.2 Å", "on_the_relaxed_bare_face": "each element's outermost atom lies at a depth of 0.0 Å for As and 0.7 Å for In", "note": "The lattice lengths are the unstrained crystal's, and the bare levels the strained film's.", "hse06_gap_eV": 0.29, "r2scan_rvv10_gap_without_spin_orbit_coupling_eV": 0.12, "spin_orbit_coupling_included": true, "bare_ionisation_energy_eV": 5.15, "bare_electron_affinity_eV": 4.86}, "fit": "3 cells of InAs(110) on 1 of Ba₂TiO₄(10-1), with [1-1-2] along [010], in 80.3 Å² and 150 atoms; the film is strained by +2.6% and −0.4% in the plane and −0.8% along its normal", "values": {"valence_offset_eV": 2.54, "conduction_offset_eV": -2.94, "work_of_separation_J_per_m2": 0.86, "shortest_distance_across_A": 2.11, "interface_dipole_eV": 1.63, "alignment": "straddling (type I), with the lower conduction edge in InAs and the higher valence edge in InAs"}, "standard_errors": {}, "definitions": {"valence_offset_eV": "The film's valence edge less the substrate's.", "conduction_offset_eV": "The film's conduction edge less the substrate's.", "work_of_separation_J_per_m2": "The energy to part the interface into two relaxed slabs, with the film still strained.", "shortest_distance_across_A": "The shortest distance between an atom of the substrate and one of the film.", "interface_dipole_eV": "How far joining raises the film's levels against the substrate's, from where a common vacuum level puts them."}, "search": ["the learned potential PET-MAD, with D3's dispersion, relaxed 32 placings, and has a work of separation of 0.87 J/m² for this one", "Ba₂TiO₄ ends, before relaxing and in one cell of its face, in O₂, O₂ at 1.2 Å, Ba₄Ti₂ at 1.5 Å, O₂ at 1.8 Å (the cut goes through a plane of O₄, and leaves it partly filled, with O₂)", "InAs ends, before relaxing and in one cell of its face, in InAs, InAs at 2.2 Å"], "other_endings": [], "bonding": "shortest distance across 2.11 Å (In–O, the film's atom first); contacts within 1.17 times their covalent radii and 0.7 Å of both atoms' shortest: In–O 2.5 per nm² at 2.11–2.15 Å, As–Ba 5.0 per nm² at 3.37–3.90 Å, In–Ba 1.2 per nm² at 3.97 Å", "structure": {"cell_A": [[7.654, 0.0, 0.0], [0.0, 10.497, 0.0], [0.0, 0.0, 56.0]], "symbols": "O O O O Ba Ba Ti Ti Ba Ba O O O O O O O O Ba Ba Ti Ti Ba Ba O O O O O O O O Ba Ba Ti Ti Ba Ba O O O O O O O O Ba Ba Ti Ti Ba Ba O O O O O O O O Ba Ba Ti Ti Ba Ba O O O O O O O O Ba Ba Ti Ti Ba Ba O O O O In As In As In As In As In As In As In As In As In As In As In As In As In As In As In As In As In As In As In As In As In As In As In As In As In As In As In As In As In As In As In As In As In As", "substrate_atoms": 84, "positions_from_the_learned_potential_A": [[0.94, 0.41, 7.45], [4.83, 2.4, 7.56], [5.27, 5.27, 8.57], [3.7, 9.78, 8.17], [3.8, 7.31, 8.86], [6.05, 0.28, 8.39], [5.72, 3.52, 8.65], [1.97, 10.09, 8.66], [2.19, 2.6, 7.92], [0.02, 6.22, 9.09], [7.55, 3.46, 8.6], [1.31, 8.5, 9.23], [1.93, 0.83, 10.03], [5.3, 2.92, 10.32], [2.4, 5.77, 10.29], [5.89, 7.61, 10.35], [6.22, 10.44, 11.2], [7.56, 5.06, 11.51], [0.02, 2.29, 11.49], [4.98, 5.15, 11.66], [5.53, 8.81, 11.67], [1.67, 5.25, 11.86], [1.2, 8.9, 11.86], [3.81, 1.31, 11.87], [3.76, 8.92, 11.87], [2.44, 3.67, 12.3], [2.03, 6.48, 13.15], [6.31, 8.31, 13.25], [1.34, 0.73, 13.29], [5.62, 2.57, 13.38], [5.21, 5.36, 14.33], [3.91, 0.06, 14.58], [3.83, 7.77, 14.64], [6.45, 0.15, 14.69], [5.97, 3.74, 14.73], [2.14, 0.24, 14.85], [2.62, 3.82, 14.89], [0.0, 6.7, 14.94], [0.08, 3.91, 15.0], [1.38, 9.12, 15.25], [1.79, 1.41, 16.2], [5.17, 3.25, 16.29], [2.49, 6.16, 16.33], [5.86, 8.0, 16.43], [6.27, 0.29, 17.37], [7.57, 5.49, 17.62], [7.65, 2.7, 17.69], [5.03, 5.58, 17.73], [5.51, 9.17, 17.77], [1.69, 5.67, 17.89], [1.21, 9.25, 17.93], [3.82, 1.64, 17.98], [3.74, 9.34, 18.04], [2.44, 4.05, 18.3], [2.03, 6.84, 19.24], [6.31, 8.68, 19.34], [1.34, 1.09, 19.37], [5.62, 2.93, 19.47], [5.29, 5.72, 20.32], [3.86, 0.64, 20.77], [3.86, 8.08, 20.74], [6.42, 0.51, 20.75], [5.95, 4.12, 20.82], [2.07, 0.52, 20.95], [2.62, 4.11, 20.97], [0.01, 7.06, 20.97], [0.04, 4.31, 21.21], [1.44, 9.33, 21.16], [1.43, 1.46, 22.37], [5.18, 3.6, 22.4], [3.01, 6.28, 22.39], [5.84, 8.49, 22.5], [6.15, 0.69, 23.43], [0.54, 6.75, 23.72], [7.4, 2.96, 23.7], [5.61, 6.41, 24.28], [5.26, 9.65, 23.77], [2.12, 5.82, 23.86], [1.01, 9.33, 23.92], [3.66, 2.06, 23.82], [3.5, 9.94, 23.69], [1.99, 4.04, 23.67], [3.26, 6.13, 25.26], [5.83, 8.85, 25.32], [7.35, 2.9, 47.83], [5.04, 1.91, 48.55], [3.9, 2.65, 46.27], [3.93, 5.29, 46.17], [0.04, 2.65, 44.03], [5.16, 1.8, 44.08], [3.89, 2.64, 41.93], [3.91, 5.28, 41.93], [0.06, 2.64, 39.79], [5.19, 1.78, 39.79], [3.89, 2.64, 37.65], [1.36, 1.78, 37.65], [0.06, 2.64, 35.52], [5.19, 1.78, 35.52], [3.89, 2.64, 33.38], [3.91, 5.28, 33.38], [0.03, 2.69, 31.33], [5.18, 1.79, 31.22], [3.94, 2.67, 29.03], [3.88, 5.31, 29.07], [7.44, 2.82, 27.65], [5.19, 1.81, 26.83], [4.8, 9.9, 47.83], [2.49, 8.9, 48.55], [1.35, 9.65, 46.27], [1.38, 1.79, 46.17], [5.15, 9.65, 44.03], [2.61, 8.8, 44.08], [1.34, 9.64, 41.93], [1.36, 1.78, 41.93], [5.16, 9.64, 39.79], [2.64, 8.78, 39.79], [1.34, 9.64, 37.65], [6.46, 8.78, 37.65], [5.16, 9.64, 35.52], [2.64, 8.78, 35.52], [1.34, 9.64, 33.38], [1.36, 1.78, 33.38], [5.15, 9.63, 31.25], [2.64, 8.76, 31.28], [1.33, 9.62, 29.17], [1.45, 1.75, 29.28], [5.01, 9.65, 27.14], [2.44, 9.03, 26.93], [2.25, 6.4, 47.83], [7.59, 5.41, 48.55], [6.45, 6.15, 46.27], [6.48, 8.79, 46.17], [2.6, 6.15, 44.03], [0.06, 5.3, 44.08], [6.44, 6.14, 41.93], [6.46, 8.78, 41.93], [2.61, 6.14, 39.79], [0.08, 5.28, 39.79], [6.44, 6.14, 37.65], [3.91, 5.28, 37.65], [2.61, 6.14, 35.52], [0.08, 5.28, 35.52], [6.44, 6.14, 33.38], [6.46, 8.78, 33.38], [2.61, 6.12, 31.25], [0.06, 5.31, 31.22], [6.42, 6.13, 29.04], [6.47, 8.76, 29.13], [2.4, 6.41, 27.17], [7.63, 5.26, 26.81]], "relaxed_positions_A": [[0.94, 0.41, 7.45], [4.83, 2.4, 7.56], [5.27, 5.27, 8.57], [3.7, 9.78, 8.17], [3.8, 7.31, 8.86], [6.05, 0.28, 8.39], [5.72, 3.52, 8.65], [1.97, 10.09, 8.66], [2.19, 2.6, 7.92], [0.02, 6.22, 9.09], [7.55, 3.46, 8.6], [1.31, 8.5, 9.23], [1.93, 0.83, 10.03], [5.3, 2.92, 10.32], [2.4, 5.77, 10.29], [5.89, 7.61, 10.35], [6.22, 10.44, 11.2], [7.56, 5.06, 11.51], [0.02, 2.29, 11.49], [4.98, 5.15, 11.66], [5.53, 8.81, 11.67], [1.67, 5.25, 11.86], [1.2, 8.9, 11.86], [3.81, 1.31, 11.87], [3.76, 8.92, 11.87], [2.44, 3.67, 12.3], [2.03, 6.48, 13.15], [6.31, 8.31, 13.25], [1.34, 0.73, 13.29], [5.62, 2.57, 13.38], [5.21, 5.36, 14.33], [3.91, 0.06, 14.58], [3.83, 7.77, 14.64], [6.45, 0.15, 14.69], [5.97, 3.74, 14.73], [2.14, 0.24, 14.85], [2.62, 3.82, 14.89], [0.0, 6.7, 14.94], [0.08, 3.91, 15.0], [1.38, 9.12, 15.25], [1.79, 1.41, 16.2], [5.17, 3.25, 16.29], [2.49, 6.16, 16.33], [5.86, 8.0, 16.43], [6.27, 0.29, 17.37], [7.57, 5.49, 17.62], [7.65, 2.7, 17.69], [5.03, 5.58, 17.73], [5.51, 9.17, 17.77], [1.69, 5.67, 17.89], [1.21, 9.25, 17.93], [3.82, 1.64, 17.98], [3.74, 9.34, 18.04], [2.44, 4.05, 18.3], [2.03, 6.84, 19.24], [6.31, 8.68, 19.34], [1.34, 1.09, 19.37], [5.62, 2.93, 19.47], [5.28, 5.72, 20.31], [3.85, 0.66, 20.77], [3.87, 8.09, 20.74], [6.42, 0.51, 20.75], [5.95, 4.12, 20.81], [2.07, 0.52, 20.94], [2.64, 4.14, 20.96], [0.01, 7.06, 20.96], [0.05, 4.3, 21.18], [1.44, 9.32, 21.13], [1.41, 1.43, 22.38], [5.19, 3.62, 22.4], [3.05, 6.31, 22.42], [5.87, 8.49, 22.49], [6.15, 0.69, 23.42], [0.53, 6.72, 23.7], [7.41, 2.96, 23.68], [5.58, 6.38, 24.24], [5.27, 9.63, 23.76], [2.12, 5.82, 23.86], [0.99, 9.32, 23.89], [3.66, 2.04, 23.78], [3.51, 9.9, 23.65], [2.0, 4.03, 23.62], [3.26, 6.11, 25.29], [5.84, 8.83, 25.32], [7.36, 2.91, 47.84], [5.04, 1.91, 48.57], [3.9, 2.66, 46.29], [3.93, 5.29, 46.18], [0.05, 2.66, 44.04], [5.17, 1.8, 44.1], [3.89, 2.65, 41.94], [3.92, 5.29, 41.94], [0.06, 2.65, 39.81], [5.19, 1.79, 39.81], [3.89, 2.65, 37.67], [1.36, 1.79, 37.67], [0.06, 2.65, 35.54], [5.19, 1.79, 35.54], [3.89, 2.65, 33.4], [3.92, 5.29, 33.4], [0.04, 2.69, 31.33], [5.17, 1.8, 31.23], [3.95, 2.67, 29.03], [3.89, 5.31, 29.08], [7.44, 2.85, 27.65], [5.19, 1.83, 26.81], [4.81, 9.9, 47.84], [2.49, 8.91, 48.57], [1.35, 9.65, 46.29], [1.38, 1.79, 46.18], [5.15, 9.65, 44.04], [2.62, 8.8, 44.1], [1.34, 9.64, 41.94], [1.36, 1.79, 41.94], [5.17, 9.64, 39.81], [2.64, 8.78, 39.81], [1.34, 9.64, 37.67], [6.47, 8.78, 37.67], [5.17, 9.64, 35.54], [2.64, 8.78, 35.54], [1.34, 9.64, 33.4], [1.36, 1.79, 33.4], [5.16, 9.64, 31.26], [2.64, 8.77, 31.29], [1.34, 9.61, 29.16], [1.45, 1.75, 29.27], [5.01, 9.66, 27.13], [2.45, 9.02, 26.91], [2.26, 6.41, 47.84], [7.59, 5.41, 48.57], [6.45, 6.15, 46.29], [6.48, 8.79, 46.18], [2.6, 6.16, 44.04], [0.07, 5.3, 44.1], [6.44, 6.14, 41.94], [6.47, 8.78, 41.94], [2.62, 6.14, 39.81], [0.09, 5.29, 39.81], [6.44, 6.14, 37.67], [3.92, 5.29, 37.67], [2.62, 6.14, 35.54], [0.09, 5.29, 35.54], [6.44, 6.14, 33.4], [6.47, 8.78, 33.4], [2.62, 6.12, 31.26], [0.06, 5.32, 31.23], [6.42, 6.14, 29.05], [6.47, 8.77, 29.14], [2.4, 6.41, 27.19], [7.63, 5.29, 26.81]], "largest_force_eV_per_A": 0.047}, "notes_on_the_results": {"warnings": ["Ba₂TiO₄'s bare levels, and so the dipole, are those of its partly filled plane, and may be far from a real surface's. So may the line-up, where the crystals hardly bond.", "r²SCAN all but closes InAs's gap, so its edges are less sure.", "The joined cell has rearranged, moving an atom of O in Ba₂TiO₄ by 1.6 Å, and another search could end elsewhere.", "Alone, the slab of Ba₂TiO₄ has rearranged, moving an atom of Ba by 1.3 Å. Its bare levels are that slab's, and the work is measured against it."]}, "run_times": ["structure search with the learned potential PET-MAD and D3 (150 atoms): 337 s on 16 vCPUs (AMD EPYC).", "r²SCAN+rVV10 potentials and edges of a bulk crystal in our DFT code, 2 runs (2 to 28 atoms): 4 to 15 s each on 16 vCPUs (AMD EPYC).", "HSE06 band edges of a bulk crystal in our DFT code (28 atoms): 9 s on 60 vCPUs (AMD EPYC).", "HSE06 band edges of a bulk crystal in our DFT code (2 atoms): 6 s on 16 vCPUs (AMD EPYC).", "r²SCAN+rVV10 relaxation of a slab in our DFT code, 3 runs (66 to 150 atoms): 65 to 578 s each on 16 vCPUs (AMD EPYC, Intel Xeon).", "r²SCAN+rVV10 single point of a slab in our DFT code, 3 runs (66 to 150 atoms): 55 to 386 s each on 16 vCPUs (AMD EPYC, Intel Xeon)."]}